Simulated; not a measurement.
{"series": "Selective deposition: MoOF₄ [tetrafluorooxomolybdenum] on a layer of AcOH [acetic acid] on each surface", "what_changes": "the surface", "about": "These values are gathered from the members' own records, and the series may have further members that aren't given here. A pair of members is compared in the methods that have both. The methods disagree on it if two put it in opposite orders, each by more than any stated margin, and it's otherwise too close to tell if one is within that margin. Signs are counted likewise. A percentage is null where the mean size is within the margin. Agreement between methods doesn't show that they're right.", "quantities": [{"quantity": "the whole precursor's adsorption energy on the full layer, in eV", "methods_and_checks": ["Plane-wave PAW DFT on slabs in the DFT code. Learned potentials proposed the structures, r²SCAN+rVV10 converged them, and any other method is a single point on those. Energies have no zero-point terms. Each member has the fastest of its searched reactions, by transition-state theory at 250 °C and 10 Pa, so the sort can change along the series. A product can fall back until its by-product leaves, or until a further step uses it up, which is assumed to take a second. An H atom that splits off an arriving molecule on a metal is assumed not to return. The layer is one packing in a small periodic cell, on an ideal slab, and a missing molecule repeats in every cell. A real layer has a range of gaps, and boundaries and dirt, and can spread aside to make room. A co-reactant can also change it, as by hydrolysing a silane's remaining ligands. So these numbers don't say whether a real film grows. No barrier in a layer has been checked against a measurement. Forty cases on layers were searched again, from another seed and with twice the effort. In r²SCAN+rVV10, 76 bound states moved by 0.06 eV on average (5% of the binding), and three were lower by 0.2 to 0.9 eV. 126 reactions' tops moved by 0.15 eV (13% of their mean distance from the gas's level): 12 were lower by 0.2 to 1.3 eV, and 14 higher by 0.2 to 1.0. So the fastest rate at 250 °C moved over a hundredfold on 17 of 75 faces. Both searches share their potentials and their rules for sites, and can miss the same path. These are calculated steps on ideal slabs, and no forecast of whether or where a film grows, even where the methods agree. A rule that we built on such steps called 22 of 50 published cases of selective deposition rightly (44%), where always saying “no selectivity” gets 25."], "members": [{"member": "amorphous Al₂O₃ with 7.2 OH per nm²", "r²SCAN+rVV10": -1.2, "rev-vdW-DF2": -0.98, "optB88-vdW": -1.14, "HSE06-D3(BJ)": -1.13}, {"member": "amorphous Si₃N₄ with 4.3 NH₂ and 4.3 NH per nm²", "r²SCAN+rVV10": -1.27, "rev-vdW-DF2": -1.07, "optB88-vdW": -1.29, "HSE06-D3(BJ)": -1.22}, {"member": "bare Mo(110)", "r²SCAN+rVV10": -1.98, "rev-vdW-DF2": -1.36, "optB88-vdW": -1.63}, {"member": "bare TiN(100)", "note": "It's held by a transfer of charge, with no bond, and so this depends on its coverage.", "r²SCAN+rVV10": -1.38, "rev-vdW-DF2": -1.07, "optB88-vdW": -1.27}, {"member": "bare W(110)", "note": "It's held by a transfer of charge, with no bond, and so this depends on its coverage.", "r²SCAN+rVV10": -1.5, "rev-vdW-DF2": -1.23, "optB88-vdW": -1.42}]}, {"quantity": "the whole precursor's adsorption energy on the layer with one molecule missing, in eV", "methods_and_checks": ["Plane-wave PAW DFT on slabs in the DFT code. Learned potentials proposed the structures, r²SCAN+rVV10 converged them, and any other method is a single point on those. Energies have no zero-point terms. Each member has the fastest of its searched reactions, by transition-state theory at 250 °C and 10 Pa, so the sort can change along the series. A product can fall back until its by-product leaves, or until a further step uses it up, which is assumed to take a second. An H atom that splits off an arriving molecule on a metal is assumed not to return. The layer is one packing in a small periodic cell, on an ideal slab, and a missing molecule repeats in every cell. A real layer has a range of gaps, and boundaries and dirt, and can spread aside to make room. A co-reactant can also change it, as by hydrolysing a silane's remaining ligands. So these numbers don't say whether a real film grows. No barrier in a layer has been checked against a measurement. Forty cases on layers were searched again, from another seed and with twice the effort. In r²SCAN+rVV10, 76 bound states moved by 0.06 eV on average (5% of the binding), and three were lower by 0.2 to 0.9 eV. 126 reactions' tops moved by 0.15 eV (13% of their mean distance from the gas's level): 12 were lower by 0.2 to 1.3 eV, and 14 higher by 0.2 to 1.0. So the fastest rate at 250 °C moved over a hundredfold on 17 of 75 faces. Both searches share their potentials and their rules for sites, and can miss the same path. These are calculated steps on ideal slabs, and no forecast of whether or where a film grows, even where the methods agree. A rule that we built on such steps called 22 of 50 published cases of selective deposition rightly (44%), where always saying “no selectivity” gets 25."], "members": [{"member": "amorphous Al₂O₃ with 7.2 OH per nm²", "note": "The full layer's own pose binds less well without the missing molecule.", "r²SCAN+rVV10": -1.04, "rev-vdW-DF2": -0.86, "optB88-vdW": -1.03, "HSE06-D3(BJ)": -1.04}, {"member": "amorphous Si₃N₄ with 4.3 NH₂ and 4.3 NH per nm²", "r²SCAN+rVV10": -1.27, "rev-vdW-DF2": -1.05, "optB88-vdW": -1.25, "HSE06-D3(BJ)": -1.19}, {"member": "bare TiN(100)", "r²SCAN+rVV10": -3.46, "rev-vdW-DF2": -2.78, "optB88-vdW": -3.13}, {"member": "bare W(110)", "r²SCAN+rVV10": -2.13, "rev-vdW-DF2": -1.0, "optB88-vdW": -1.24}]}, {"quantity": "the energy of the fastest reaction's top on the layer with one molecule missing, from the reactants, in eV"}, {"quantity": "the energy of the fastest reaction's top on the full layer, from the reactants, in eV"}]}